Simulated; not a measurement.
{"subject": "Segregation of Nb to the Σ11 (113)[1-10] symmetric tilt boundary of Cu (fcc)", "series": ["Guests at the Σ11 (113)[1-10] symmetric tilt boundary of Cu (fcc), in which the guest changes", "Nb at the grain boundaries of Cu (fcc), in which the boundary changes", "Nb at the Σ11 (113)[1-10] symmetric tilt boundary of fcc metals, in which the host changes"], "method": "Plane-wave PAW r²SCAN, at a cutoff of 450 eV, with no spin–orbit coupling, zero-point energy or entropy. The periodic cell has 176 sites and one guest for every 0.85 nm² of the boundary, 9.8 Å from its images. Its size is fixed, and its second boundary, whose atoms are held, is 12.0 Å away. The learned potential PET-MAD proposed forms at the boundary from 19 starts. r²SCAN relaxed 4 of those forms, mostly the likeliest to be lowest. The perfect crystal, in a cell of 108 sites, was searched likewise. The starts had the guest both on sites and in holes, and an atom that it replaces goes to the perfect crystal. A guest beside a vacancy wasn't tried, and a large one may lie lower there. Relaxations ran to 0.015 eV/Å, looser than the program's default, on 4 k-points with a Gaussian smearing of 0.25 eV. Each energy is a single point on 30 k-points, at a smearing of 0.15 eV, with a search for lower electronic states, extrapolated to no smearing. In those the program solves a few k-points and interpolates to the rest, which isn't its default, and the search's trials take a coarser mesh. The other cells' meshes are about as dense. The other methods are such single points on r²SCAN's lowest structures, scaled to their own volume of Cu: PBEsol (360 eV, lengths × 0.9964) and RPBE (360 eV, lengths × 1.0269). Neighbours are an element's atoms up to 1.25 times as far as its nearest. A segregation energy is a form's energy less that of the guest's lowest form in the perfect crystal, so a negative one means that the boundary binds it. Whether the guest would dissolve or precipitate isn't tested.", "known_errors": "In our tests on 14 cases in metals, twice the area moved the lowest segregation energy by 0.04 eV on average (6% of the mean size, and at most 0.20 eV), and the change in the work of separation by 0.05 eV on average (5% of the mean size, and at most 0.39 eV). Harder searches on other potentials found a form over 0.05 eV lower, in the bulk or at the boundary, in none of 40 random cases, and on the faces in 1 of 40.", "lab_check": "This sort missed its lab check, of segregation energies in metals. Differences between guests' enthalpies in one metal were off by 0.43 eV, or 139% of their measured size. The median of three of our higher-energy boundaries stood for a polycrystal. Ours is the lowest site's energy at 0 K, while a measurement is made hot, and averages over many sites.", "clean_boundary": {"method": "r²SCAN", "crystal": "fcc", "sigma": 11, "disorientation_deg": 50.48, "energy_J_m2": 0.348, "excess_volume_A": 0.14, "work_of_separation_J_m2": 3.36, "roomiest_hole_radius_A": 1.92, "roomiest_hole_radius_in_the_bulk_A": 1.79, "repeat_in_coincidence_cells": 1, "found_by": "A search of 2,376 trials on interatomic potentials, ranked by the learned PET-MAD, varied the grains' slide, the boundary's number of atoms and its repeat, at the crystal's composition. r²SCAN relaxed the lowest candidates, and this is the lowest of those that ended soundly, or the simplest that ties with it."}, "in_the_perfect_crystal": [{"form": "in place of Cu", "r²SCAN": {"site_without_the_guest": {"neighbours": "12 Cu at a mean 2.53 Å", "Voronoi_volume_A3": 11.4}, "guest_to_neighbours_A": {"Cu": [2.59, 2.59, 2.59, 2.59, 2.6, 2.6, 2.6, 2.6, 2.6, 2.6, 2.6, 2.6]}, "guest_Voronoi_volume_A3": 12.4, "largest_move_of_the_host_A": 0.07, "guest_Bader_charge_e": 1.1, "guest_Hirshfeld_moment_muB": 0.0}, "PBEsol": {"guest_Hirshfeld_moment_muB": 0.0}, "RPBE": {"guest_Hirshfeld_moment_muB": 0.0}}], "at_the_boundary": [{"form": "in place of Cu, on the plane (the roomiest site)", "such_places_per_nm2": 9.43, "r²SCAN": {"site_without_the_guest": {"neighbours": "12 Cu at a mean 2.57 Å", "Voronoi_volume_A3": 12.1}, "guest_to_neighbours_A": {"Cu": [2.59, 2.59, 2.59, 2.59, 2.62, 2.62, 2.62, 2.62, 2.69, 2.69, 2.7, 2.7]}, "guest_Voronoi_volume_A3": 13.1, "largest_move_of_the_host_A": 0.11, "guest_Bader_charge_e": 1.13, "guest_Hirshfeld_moment_muB": 0.0, "segregation_energy_eV": -0.31}, "PBEsol": {"guest_Hirshfeld_moment_muB": 0.0}, "RPBE": {"guest_Hirshfeld_moment_muB": 0.0}}, {"form": "in place of Cu, 1.2 Å from the plane", "such_places_per_nm2": 18.87, "r²SCAN": {"site_without_the_guest": {"neighbours": "11 Cu at a mean 2.52 Å", "Voronoi_volume_A3": 11.8}, "guest_to_neighbours_A": {"Cu": [2.46, 2.6, 2.6, 2.6, 2.6, 2.61, 2.61, 2.64, 2.64, 2.64, 2.64]}, "guest_Voronoi_volume_A3": 13.0, "largest_move_of_the_host_A": 0.18, "guest_Bader_charge_e": 1.11, "guest_Hirshfeld_moment_muB": 0.0, "segregation_energy_eV": -0.16}}, {"form": "in place of Cu, 2.2 Å from the plane", "such_places_per_nm2": 18.87, "r²SCAN": {"site_without_the_guest": {"neighbours": "12 Cu at a mean 2.53 Å", "Voronoi_volume_A3": 11.5}, "guest_to_neighbours_A": {"Cu": [2.57, 2.58, 2.59, 2.59, 2.59, 2.61, 2.61, 2.62, 2.62, 2.62, 2.62, 2.62]}, "guest_Voronoi_volume_A3": 12.5, "largest_move_of_the_host_A": 0.1, "guest_Bader_charge_e": 1.09, "guest_Hirshfeld_moment_muB": 0.0, "segregation_energy_eV": -0.15}}, {"form": "in place of Cu, 3.3 Å from the plane (the tightest site)", "such_places_per_nm2": 18.87, "r²SCAN": {"site_without_the_guest": {"neighbours": "12 Cu at a mean 2.52 Å", "Voronoi_volume_A3": 11.4}, "guest_to_neighbours_A": {"Cu": [2.58, 2.58, 2.58, 2.59, 2.59, 2.6, 2.6, 2.6, 2.6, 2.61, 2.61, 2.61]}, "guest_Voronoi_volume_A3": 12.4, "largest_move_of_the_host_A": 0.12, "guest_Bader_charge_e": 1.1, "guest_Hirshfeld_moment_muB": 0.0, "segregation_energy_eV": -0.06}}], "lowest_form": {"segregation_energy_eV": {"r²SCAN": -0.31, "PBEsol": -0.31, "RPBE": -0.23}, "agreement": "The methods agree on the sign. In r²SCAN, PBEsol and RPBE the boundary binds the guest. They span 0.08 eV, or 26% of the largest."}, "cohesion": {"method": "The cell is parted at the weakest cut that was found for the clean boundary (others may be as weak) by 13 Å of vacuum, with a dipole correction, and relaxed. The change in the work of separation is the guest's energy on the faces less that in its lowest form at the boundary (Rice and Wang's measure), so a positive one strengthens it and a negative one embrittles it. This is ideal brittle parting, with no plasticity, and it matters only as far as the guest gathers there. r²SCAN relaxed 3 of the potential's forms on the faces.", "lab_check": "This sort passed its lab check, of the sign of a guest's effect on cohesion in metals. Most of those measurements are loose, and the size of the change is unchecked.", "with_the_guest_in_its_lowest_form_on_or_just_under_either_face": {"form": "in place of Cu, 1.9 Å beneath the outermost plane of a face", "r²SCAN": {"site_without_the_guest": {"neighbours": "12 Cu at a mean 2.52 Å", "Voronoi_volume_A3": 11.3}, "guest_to_neighbours_A": {"Cu": [2.51, 2.51, 2.57, 2.58, 2.6, 2.6, 2.61, 2.61, 2.62, 2.62, 2.65, 2.65]}, "guest_Voronoi_volume_A3": 12.3, "largest_move_of_the_host_A": 0.18, "guest_Bader_charge_e": 1.11, "guest_Hirshfeld_moment_muB": 0.0, "change_in_work_function_eV": -0.1, "segregation_energy_eV": -0.3}, "PBEsol": {"guest_Hirshfeld_moment_muB": 0.0}, "RPBE": {"guest_Hirshfeld_moment_muB": 0.0}, "change_in_work_of_separation_eV_per_guest": {"r²SCAN": 0.01, "PBEsol": 0.03, "RPBE": -0.04}, "at_this_coverage": {"r²SCAN": {"J_m2": 0.0, "percent_of_the_clean_work": 0.1}}, "agreement": "In r²SCAN, PBEsol and RPBE the value is within 0.05 eV of zero."}, "with_the_guest_left_where_that_cut_finds_it": {"form": "in place of Cu, 0.2 Å beyond the outermost plane of a face", "r²SCAN": {"site_without_the_guest": {"neighbours": "7 Cu at a mean 2.48 Å"}, "guest_to_neighbours_A": {"Cu": [2.53, 2.61, 2.61, 2.61, 2.62, 2.65, 2.65]}, "largest_move_of_the_host_A": 0.11, "guest_Bader_charge_e": 0.9, "guest_Hirshfeld_moment_muB": 1.51, "change_in_work_function_eV": -0.22, "segregation_energy_eV": 0.52}, "PBEsol": {"guest_Hirshfeld_moment_muB": 0.6}, "RPBE": {"guest_Hirshfeld_moment_muB": 1.51}, "change_in_work_of_separation_eV_per_guest": {"r²SCAN": 0.83, "PBEsol": 1.02, "RPBE": 1.08}, "at_this_coverage": {"r²SCAN": {"J_m2": 0.16, "percent_of_the_clean_work": 4.7}}, "agreement": "The methods agree on the sign. In r²SCAN, PBEsol and RPBE it raises the work of this parting, which isn't the easiest. They span 0.25 eV, or 23% of the largest."}}, "structure": {"about": "The lowest form at the boundary, relaxed in r²SCAN, in Å, from the guest outwards. The boundary is normal to z.", "cell": [[5.057, -8.386, 0.0], [5.057, 8.386, 0.0], [0.0, 0.0, 24.006]], "atoms": "Nb 0.00 0.00 0.00; Cu -0.01 -2.27 -1.24; Cu 0.00 -2.27 1.24; Cu -2.59 0.14 0.00; Cu 2.59 0.14 0.00; Cu 1.28 -0.27 -2.27; Cu 1.29 -0.27 2.27; Cu -1.29 -0.27 2.27; Cu -1.30 -0.27 -2.27; Cu 1.28 2.04 -1.21; Cu 1.29 2.04 1.21; Cu -1.29 2.04 1.21; Cu -1.29 2.04 -1.21; Cu 2.50 -2.15 -1.19; Cu -2.51 -2.15 1.19; Cu 2.51 -2.15 1.19; Cu -2.52 -2.15 -1.19; Cu -0.01 1.65 -3.32; Cu 0.00 1.65 3.32; Cu 1.26 -4.11 0.00; Cu -1.27 -4.11 0.00; Cu 3.79 -0.26 -2.22; Cu 1.25 -2.55 -3.36; Cu 1.26 -2.55 3.36; Cu -1.27 -2.55 3.36; Cu -1.27 -2.55 -3.36; Cu 3.80 -0.26 2.22; Cu -3.80 -0.26 2.22; Cu -3.81 -0.26 -2.22; Cu -0.01 -0.63 4.41; Cu -0.01 -0.63 -4.41; Cu 3.80 2.02 -1.20; Cu 3.80 2.02 1.20; Cu -3.80 2.03 1.20; Cu -3.81 2.03 -1.20; Cu 1.27 4.31 0.00; Cu -1.27 4.31 0.00; Cu 2.53 1.65 -3.34; Cu 2.53 1.65 3.34; Cu -2.54 1.65 3.34; Cu -2.55 1.65 -3.34; Cu -0.01 3.95 -2.21; Cu 0.00 3.95 2.21; Cu 0.00 -4.49 2.25; Cu -0.01 -4.49 -2.25; Cu 2.53 -0.64 -4.42; Cu 2.54 -0.64 4.41; Cu -2.55 -0.64 4.41; Cu -2.56 -0.64 -4.41; Cu 2.53 3.96 -2.22; Cu 2.54 3.96 2.22; Cu -2.54 3.96 2.22; Cu -2.55 3.96 -2.22; Cu 1.25 1.27 -5.48; Cu 1.25 1.27 5.48; Cu -1.28 1.27 -5.48; Cu -1.28 1.27 5.48; Cu 1.25 3.56 -4.38; Cu 1.25 3.56 4.38; Cu -1.27 3.56 4.38; Cu -1.27 3.56 -4.38; Cu -0.01 -2.93 -5.49; Cu -0.01 -2.93 5.49; Cu -0.01 6.21 -1.20; Cu 0.00 6.21 1.20; Cu 1.25 -4.83 -4.40; Cu 1.26 -4.83 4.39; Cu -1.27 -4.83 4.39; Cu -1.28 -4.83 -4.39; Cu 2.52 -2.93 -5.49; Cu 2.52 -2.93 5.49; Cu -2.55 -2.93 -5.49; Cu -2.54 -2.93 5.49; Cu 1.25 -1.03 6.54; Cu 1.25 -1.03 -6.54; Cu -1.28 -1.03 -6.54; Cu -1.28 -1.03 6.54; Cu 3.78 1.26 -5.49; Cu 3.78 1.26 5.49; Cu -3.80 1.26 5.49; Cu -3.81 1.26 -5.49; Cu 1.26 5.84 -3.33; Cu 1.26 5.84 3.33; Cu -1.27 5.84 3.33; Cu -1.28 5.84 -3.33; Cu -0.02 3.17 -6.53; Cu -0.01 3.17 6.53; Cu 0.00 -6.76 3.35; Cu -0.01 -6.76 -3.35; Cu 3.78 -1.02 -6.55; Cu 3.79 -1.02 6.55; Cu -3.81 -1.02 6.55; Cu -3.82 -1.02 -6.55; Cu -0.02 0.87 -7.64; Cu -0.02 0.87 7.64; Cu 2.51 3.17 -6.54; Cu 2.51 3.17 6.54; Cu -2.54 3.17 6.54; Cu -2.54 3.17 -6.54; Cu -0.01 5.45 -5.48; Cu -0.01 5.45 5.48; Cu 2.51 0.87 -7.64; Cu 2.51 0.87 7.64; Cu -2.54 0.87 7.64; Cu -2.55 0.88 -7.64; Cu 0.00 -8.29 0.00; Cu -0.01 -5.22 6.54; Cu -0.02 -5.22 -6.55; Cu 1.24 -3.32 -7.64; Cu 1.25 -3.32 7.64; Cu -1.28 -3.32 -7.64; Cu -1.28 -3.32 7.64; Cu -0.02 -1.41 8.68; Cu -0.02 -1.41 -8.68; Cu -0.01 7.74 -4.39; Cu -0.01 7.74 4.39; Cu 2.51 -1.41 -8.68; Cu 2.51 -1.41 8.68; Cu -2.55 -1.41 -8.68; Cu -2.55 -1.41 8.68; Cu 1.24 2.79 -8.68; Cu 1.24 2.78 8.68; Cu -1.29 2.78 -8.68; Cu -1.29 2.78 8.68; Cu 1.24 5.07 -7.64; Cu 1.25 5.07 7.64; Cu -1.28 5.07 7.64; Cu -1.28 5.07 -7.64; Cu 1.24 0.49 9.80; Cu 1.24 0.49 -9.80; Cu -1.29 0.49 -9.80; Cu -1.29 0.49 9.80; Cu 1.24 -5.60 -8.68; Cu 1.25 -5.60 8.68; Cu -1.29 -5.60 -8.68; Cu -1.29 -5.60 8.68; Cu -0.03 -3.70 -9.81; Cu -0.02 -3.70 9.81; Cu 3.77 0.49 -9.80; Cu 3.77 0.49 9.80; Cu -3.82 0.49 -9.80; Cu -3.82 0.49 9.80; Cu -0.02 -7.51 -7.64; Cu -0.02 -7.51 7.64; Cu 2.50 -3.70 -9.81; Cu 2.50 -3.70 9.81; Cu -2.55 -3.70 9.81; Cu -2.55 -3.70 -9.81; Cu -0.02 4.68 -9.80; Cu -0.03 4.69 9.80; Cu 1.24 -1.78 -10.81; Cu 1.24 -1.78 10.81; Cu -1.29 -1.78 -10.81; Cu -1.29 -1.78 10.81; Cu -0.03 2.41 -10.81; Cu -0.03 2.41 10.81; Cu -0.02 6.98 -8.69; Cu -0.02 6.98 8.69; Cu 2.50 2.41 -10.81; Cu 2.50 2.41 10.81; Cu -2.56 2.41 -10.81; Cu -2.56 2.41 10.81; Cu 3.77 -1.78 -10.81; Cu 3.77 -1.78 10.81; Cu -3.82 -1.78 -10.81; Cu -3.82 -1.78 10.81; Cu -0.03 0.13 -12.00; Cu 2.50 0.13 -12.00; Cu -2.56 0.13 -12.00; Cu -0.03 -5.98 -10.81; Cu -0.03 -5.98 10.81; Cu 1.24 -4.06 -12.00; Cu -1.29 -4.06 -12.00; Cu 1.24 4.33 -12.00; Cu -1.29 4.33 -12.00; Cu -0.03 -8.25 -12.00"}, "run_times": ["relaxations with the learned potential PET-MAD, which propose the guest's sites, 3 runs (108 to 176 atoms): 116 to 253 s each on 16 vCPUs (AMD EPYC).", "r²SCAN relaxation, 5 runs (108 to 176 atoms): 95 to 904 s each on 8 vCPUs (AMD EPYC, Intel Xeon).", "r²SCAN single point, with a search for lower electronic states, in the DFT code, 3 runs (108 to 176 atoms): 354 to 761 s each on 16 vCPUs (AMD EPYC, Intel Xeon).", "PBEsol stresses of the perfect crystal, for its lattice, in the DFT code (1 atoms): 4 s on 16 vCPUs (AMD EPYC).", "PBEsol single point, with a search for lower electronic states, in the DFT code, 2 runs (108 atoms): 319 to 632 s each on 8 vCPUs (AMD EPYC, AMD EPYC 9755).", "RPBE stresses of the perfect crystal, for its lattice, in the DFT code (1 atoms): 5 s on 16 vCPUs (AMD EPYC).", "RPBE single point, with a search for lower electronic states, in the DFT code, 2 runs (108 atoms): 466 to 696 s each on 8 vCPUs (AMD EPYC, Intel Xeon).", "r²SCAN relaxation, 10 runs (176 atoms): 170 to 2,417 s each on 16 vCPUs (AMD EPYC, AMD EPYC 9755, Intel Xeon).", "r²SCAN single point, with a search for lower electronic states, in the DFT code, 4 runs (176 atoms): 390 to 2,363 s each on 32 vCPUs (AMD EPYC, Intel Xeon).", "PBEsol single point, with a search for lower electronic states, in the DFT code, 2 runs (176 atoms): 531 to 746 s each on 16 vCPUs (AMD EPYC).", "RPBE single point, with a search for lower electronic states, in the DFT code, 2 runs (176 atoms): 399 to 760 s each on 16 vCPUs (AMD EPYC).", "r²SCAN single point, with a search for lower electronic states, in the DFT code, 3 runs (176 atoms): 57 to 83 s each on one H100.", "PBEsol single point, with a search for lower electronic states, in the DFT code, 2 runs (176 atoms): 39 to 41 s each on one H100.", "PBEsol single point, with a search for lower electronic states, in the DFT code (176 atoms): 33 s on one H200.", "RPBE single point, with a search for lower electronic states, in the DFT code, 2 runs (176 atoms): 40 to 42 s each on one H100.", "RPBE single point, with a search for lower electronic states, in the DFT code (176 atoms): 33 s on one H200."]}